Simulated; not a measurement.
{"material": "Fd-3m La₂Hf₂O₇(110) on Fm-3m PbSe(110)", "family": "junctions of semiconductors and insulators", "design": {"substrate": "PbSe", "film": "La2Hf2O7", "fit": 1}, "method": "One abrupt interface between two stoichiometric slabs in vacuum, at 0 K, with the film strained to the substrate. Indices are on the axes of each space group's standard setting. Each crystal was relaxed beforehand in r²SCAN+rVV10 in VASP. The learned potential PET-MAD ranked its faces and endings, and with D3 chose the arrangement, and but for magnetic metals and some other magnets set the film's thinning and inner displacements and each slab's far face, which DFT holds as they are. r²SCAN+rVV10 in our DFT code (PAW, 480 eV, dipole correction) relaxed up to 6 Å on each side of the interface, and the same atoms of each slab alone, for up to three pairs of endings. The values are those of the pair with the highest work of separation less the cost of its two cuts, which is the potential's less what the bare slabs gain in DFT. Band edges are those of the unstrained bulk crystals in HSE06, plus any spin–orbit shift, lined up by the atoms' potentials in each slab's middle, and followed to the interface along any field there. The spin–orbit shifts of PbSe are HSE06's own, on that build. They're how far the whole zone's edges move, against the mean potential, when the coupling is turned on. The spin–orbit shifts of La₂Hf₂O₇ are from r²SCAN in VASP.", "check_against_measurements": {"summary": "The valence offsets were compared with published measurements on 103 pairs, whatever face was measured, and the conduction offsets on 40, many of them derived from measured gaps. They were 0.91 and 0.93 eV off (root mean square). Half of the valence offsets were within 0.38 eV, but 19 missed by over 1 eV, and the worst by 3.9 eV. Sorted afterwards, those with a face that is said to be made neutral by a partly filled plane, or with a warning of a field, did no better than predicting no change, and those with a gap of over 6 eV were about 1.2 eV off. The work and the dipole are unchecked. About a fifth of the library was added after this comparison: most of its magnets, ordered alloys and semimetals, every crystal of over 24 atoms, and those with Pr, Nd or a noble gas.", "properties": {"valence offset": {"bar": "missed, with a mean error in a change of 0.92 eV, against a bar of 0.35 and 1.76 for predicting no change", "least_change_taken_as_resolved": "0.95 eV"}, "conduction offset": {"bar": "missed, with a mean error in a change of 0.70 eV, against a bar of 0.35 and 1.42 for predicting no change", "least_change_taken_as_resolved": "0.95 eV"}}}, "known_limit": "Our DFT code often warns that a k-mesh, which is shifted off Γ, lacks the crystal's symmetry. For 107 bulk crystals with that warning, the HSE06 gaps were within 0.1 eV of VASP's. Its effect on the slabs is untested.", "warnings": ["Nothing tests how far the two crystals would react in time, or whether this interface could be grown. Other faces, endings or oxygen contents can give very different values."], "caution": "Some of these results are doubtful; see the notes after them.", "substrate": {"formula": "PbSe", "space_group": "Fm-3m", "lattice_lengths_A": [6.145, 6.145, 6.145], "face": "(110)", "cells_in_the_ending": 1, "outer_planes_before_relaxing": "PbSe, PbSe at 2.2 Å", "on_the_relaxed_bare_face": "each element's outermost atom lies at a depth of 0.0 Å for Se and 0.1 Å for Pb", "hse06_gap_eV": 0.15, "r2scan_rvv10_gap_without_spin_orbit_coupling_eV": 0.57, "spin_orbit_coupling_included": true, "bare_ionisation_energy_eV": 4.65, "bare_electron_affinity_eV": 4.5}, "film": {"formula": "La2Hf2O7", "space_group": "Fd-3m", "lattice_lengths_A": [10.736, 10.736, 10.736], "face": "(110)", "cells_in_the_ending": 1, "outer_planes_before_relaxing": "O₂, LaHf at 0.3 Å, O₂ at 0.7 Å, La₂Hf₂O₆ at 2.2 Å (the cut goes through a plane of O₄, and leaves it partly filled, with O₂)", "on_the_relaxed_bare_face": "each element's outermost atom lies at a depth of 0.0 Å for O, 0.2 Å for La and 0.4 Å for Hf", "note": "The lattice lengths are the unstrained crystal's, and the bare levels the strained film's.", "hse06_gap_eV": 5.9, "r2scan_rvv10_gap_without_spin_orbit_coupling_eV": 4.76, "spin_orbit_coupling_included": true, "bare_ionisation_energy_eV": 6.65, "bare_electron_affinity_eV": 0.75}, "fit": "1 cell of La₂Hf₂O₇(110) on 3 of PbSe(110), with [1-10] along [1-1-2], in 80.1 Å² and 176 atoms; the film is strained by −0.9% and −0.9% in the plane and +0.8% along its normal", "values": {"valence_offset_eV": -2.49, "conduction_offset_eV": 3.26, "work_of_separation_J_per_m2": 0.43, "shortest_distance_across_A": 2.33, "interface_dipole_eV": -0.49, "alignment": "straddling (type I), with the lower conduction edge in PbSe and the higher valence edge in PbSe"}, "standard_errors": {}, "definitions": {"valence_offset_eV": "The film's valence edge less the substrate's.", "conduction_offset_eV": "The film's conduction edge less the substrate's.", "work_of_separation_J_per_m2": "The energy to part the interface into two relaxed slabs, with the film still strained.", "shortest_distance_across_A": "The shortest distance between an atom of the substrate and one of the film.", "interface_dipole_eV": "How far joining raises the film's levels against the substrate's, from where a common vacuum level puts them."}, "search": ["the learned potential PET-MAD, with D3's dispersion, relaxed 32 placings, and has a work of separation of 0.45 J/m² for this one", "PbSe ends, before relaxing and in one cell of its face, in PbSe, PbSe at 2.2 Å", "La₂Hf₂O₇ ends, before relaxing and in one cell of its face, in O₂, LaHf at 0.3 Å, O₂ at 0.7 Å, La₂Hf₂O₆ at 2.2 Å (the cut goes through a plane of O₄, and leaves it partly filled, with O₂)"], "other_endings": [], "bonding": "shortest distance across 2.33 Å (O–Pb, the film's atom first); contacts within 1.17 times their covalent radii and 0.7 Å of both atoms' shortest: O–Pb 1.2 per nm² at 2.33 Å, Hf–Se 1.2 per nm² at 2.81 Å, La–Pb 1.2 per nm² at 3.48 Å", "structure": {"cell_A": [[4.345, 6.145, 0.0], [-8.69, 6.145, 0.0], [0.0, 0.0, 57.6]], "symbols": "Pb Se Pb Se Pb Se Pb Se Pb Se Pb Se Pb Se Pb Se Pb Se Pb Se Pb Se Pb Se Pb Se Pb Se Pb Se Pb Se Pb Se Pb Se Pb Se Pb Se Pb Se Pb Se Pb Se Pb Se Pb Se Pb Se Pb Se Pb Se Pb Se Pb Se Pb Se Pb Se Pb Se O O La Hf O O La La Hf Hf O O O O O O O O O O La La Hf Hf O O O O La La Hf Hf O O O O O O O O O O La La Hf Hf O O O O La La Hf Hf O O O O O O O O O O La La Hf Hf O O O O La La Hf Hf O O O O O O O O O O La La Hf Hf O O O O La La Hf Hf O O O O O O O O La Hf O O", "substrate_atoms": 66, "positions_from_the_learned_potential_A": [[-4.34, 6.34, 7.23], [-4.35, 9.13, 7.19], [-2.18, 9.23, 9.13], [-2.17, 6.14, 9.16], [-4.34, 6.17, 11.54], [-4.34, 9.18, 11.54], [-2.17, 9.22, 13.62], [-2.17, 6.14, 13.62], [-4.35, 6.14, 15.79], [-4.35, 9.22, 15.79], [-2.17, 9.22, 17.97], [-2.17, 6.14, 17.97], [-4.35, 6.14, 20.14], [-4.35, 9.22, 20.14], [-2.17, 9.22, 22.31], [-2.17, 6.14, 22.31], [-4.38, 6.16, 24.4], [-4.36, 9.25, 24.43], [-1.96, 9.27, 26.7], [-2.05, 6.13, 26.72], [-4.22, 6.18, 28.47], [-4.3, 9.21, 28.42], [0.0, 0.2, 7.23], [-0.0, 2.99, 7.19], [2.17, 3.08, 9.13], [-6.52, 6.14, 9.16], [0.0, 0.03, 11.54], [0.0, 3.04, 11.54], [2.17, 3.07, 13.62], [-6.52, 6.14, 13.62], [0.0, 0.0, 15.79], [0.0, 3.07, 15.79], [2.17, 3.07, 17.97], [-6.52, 6.14, 17.97], [0.0, 0.0, 20.14], [0.0, 3.07, 20.14], [2.17, 3.07, 22.31], [-6.52, 6.14, 22.31], [-4.31, 12.22, 24.41], [-0.04, 3.09, 24.43], [1.92, 3.03, 26.79], [-6.48, 6.15, 26.65], [4.15, 5.88, 28.8], [-0.11, 3.12, 28.95], [0.0, 6.34, 7.23], [-0.0, 9.13, 7.19], [-2.18, 3.08, 9.13], [2.17, 6.14, 9.16], [0.0, 6.17, 11.54], [0.0, 9.18, 11.54], [-2.17, 3.07, 13.62], [2.17, 6.14, 13.62], [0.0, 6.14, 15.79], [-4.35, 3.07, 15.79], [-2.17, 3.07, 17.97], [2.17, 6.14, 17.97], [0.0, 6.14, 20.14], [-4.35, 3.07, 20.14], [-2.17, 3.07, 22.31], [2.17, 6.14, 22.31], [0.02, 6.09, 24.38], [-4.3, 3.11, 24.38], [-2.24, 3.04, 26.97], [1.91, 6.11, 26.95], [-0.14, 5.96, 28.93], [-4.41, 3.3, 28.91], [-6.39, 8.28, 50.4], [-4.45, 11.04, 50.41], [-6.38, 5.75, 50.21], [-4.51, 9.02, 50.05], [-2.43, 9.34, 49.83], [-4.12, 6.95, 49.83], [3.24, 5.89, 48.44], [1.03, 2.76, 48.42], [-1.25, 8.91, 48.24], [-3.32, 5.99, 48.24], [-7.4, 6.45, 48.37], [1.17, 5.01, 48.29], [-1.52, 6.9, 48.34], [-4.76, 4.59, 48.65], [-5.06, 9.41, 48.24], [-1.28, 2.13, 48.31], [-2.39, 9.46, 46.73], [0.18, 8.42, 46.82], [-2.38, 4.8, 46.82], [-4.22, 6.87, 46.73], [0.0, 5.83, 46.54], [-6.67, 5.93, 46.3], [-4.42, 8.95, 46.33], [-2.14, 2.74, 46.52], [-6.34, 8.4, 46.04], [-0.21, 3.26, 46.03], [2.35, 6.89, 46.03], [-4.54, 10.95, 46.03], [-3.28, 5.84, 44.49], [-1.11, 8.92, 44.49], [1.06, 2.77, 44.49], [3.24, 5.84, 44.49], [-1.1, 6.6, 44.49], [-5.46, 5.08, 44.5], [-8.0, 6.88, 44.49], [1.44, 4.81, 44.5], [-2.89, 3.26, 44.49], [-3.67, 8.42, 44.49], [-0.21, 3.27, 42.92], [-6.35, 8.42, 42.92], [-4.56, 10.95, 42.92], [2.35, 6.88, 42.92], [-6.54, 5.84, 42.58], [-0.02, 5.84, 42.58], [-2.19, 2.77, 42.58], [-4.36, 8.92, 42.58], [0.17, 8.42, 42.24], [-2.38, 9.41, 42.24], [-4.17, 6.88, 42.24], [-2.39, 4.81, 42.24], [3.24, 5.84, 40.67], [1.06, 2.77, 40.67], [-1.11, 8.92, 40.67], [-3.28, 5.84, 40.67], [-7.62, 6.6, 40.67], [1.05, 5.08, 40.67], [-1.49, 6.88, 40.67], [-5.08, 4.81, 40.67], [-5.06, 9.41, 40.67], [-1.5, 2.28, 40.67], [-2.38, 9.41, 39.1], [0.17, 8.42, 39.1], [-2.39, 4.81, 39.1], [-4.17, 6.88, 39.1], [-0.02, 5.84, 38.76], [-6.54, 5.84, 38.76], [-4.37, 8.92, 38.76], [-2.19, 2.77, 38.76], [-6.35, 8.42, 38.42], [-0.21, 3.27, 38.42], [2.35, 6.88, 38.42], [-4.56, 10.95, 38.42], [-3.23, 5.78, 36.87], [-1.02, 8.89, 36.84], [1.04, 2.81, 36.85], [3.2, 5.86, 36.87], [-1.07, 6.58, 36.8], [-5.44, 5.07, 36.86], [-8.02, 6.89, 36.86], [1.45, 4.8, 36.88], [-2.87, 3.26, 36.82], [-3.66, 8.42, 36.84], [-0.22, 3.27, 35.31], [-6.33, 8.41, 35.34], [-4.56, 10.96, 35.31], [2.32, 6.88, 35.31], [-6.66, 5.96, 35.09], [0.0, 5.81, 34.76], [-2.13, 2.72, 34.79], [-4.41, 8.95, 35.0], [0.19, 8.42, 34.54], [-2.37, 9.47, 34.63], [-4.21, 6.87, 34.59], [-2.34, 4.79, 34.5], [3.25, 5.83, 33.05], [1.01, 2.73, 32.78], [-1.25, 8.92, 33.12], [-3.27, 5.99, 33.12], [-7.41, 6.44, 33.01], [1.13, 4.99, 32.98], [-1.48, 6.92, 32.97], [-4.7, 4.57, 32.69], [-5.08, 9.39, 33.07], [-1.29, 2.1, 33.03], [-2.51, 9.43, 31.63], [-4.04, 6.94, 31.47], [-6.25, 5.7, 31.2], [-4.51, 8.98, 31.2], [-6.37, 8.13, 30.97], [-4.63, 11.13, 30.94]], "relaxed_positions_A": [[-4.34, 6.34, 7.23], [-4.35, 9.13, 7.19], [-2.18, 9.23, 9.13], [-2.17, 6.14, 9.16], [-4.34, 6.17, 11.54], [-4.34, 9.18, 11.54], [-2.17, 9.22, 13.62], [-2.17, 6.14, 13.62], [-4.35, 6.14, 15.79], [-4.35, 9.22, 15.79], [-2.17, 9.22, 17.97], [-2.17, 6.14, 17.97], [-4.35, 6.14, 20.14], [-4.35, 9.22, 20.14], [-2.17, 9.22, 22.31], [-2.17, 6.14, 22.31], [-4.37, 6.13, 24.4], [-4.36, 9.25, 24.43], [-1.96, 9.24, 26.69], [-2.06, 6.13, 26.66], [-4.17, 6.14, 28.48], [-4.29, 9.19, 28.42], [0.0, 0.2, 7.23], [-0.0, 2.99, 7.19], [2.17, 3.08, 9.13], [-6.52, 6.14, 9.16], [0.0, 0.03, 11.54], [0.0, 3.04, 11.54], [2.17, 3.07, 13.62], [-6.52, 6.14, 13.62], [0.0, 0.0, 15.79], [0.0, 3.07, 15.79], [2.17, 3.07, 17.97], [-6.52, 6.14, 17.97], [0.0, 0.0, 20.14], [0.0, 3.07, 20.14], [2.17, 3.07, 22.31], [-6.52, 6.14, 22.31], [-4.33, 12.19, 24.41], [-0.03, 3.08, 24.42], [1.95, 2.99, 26.77], [-6.48, 6.13, 26.7], [4.13, 5.87, 28.79], [-0.1, 3.12, 28.88], [0.0, 6.34, 7.23], [-0.0, 9.13, 7.19], [-2.18, 3.08, 9.13], [2.17, 6.14, 9.16], [0.0, 6.17, 11.54], [0.0, 9.18, 11.54], [-2.17, 3.07, 13.62], [2.17, 6.14, 13.62], [0.0, 6.14, 15.79], [-4.35, 3.07, 15.79], [-2.17, 3.07, 17.97], [2.17, 6.14, 17.97], [0.0, 6.14, 20.14], [-4.35, 3.07, 20.14], [-2.17, 3.07, 22.31], [2.17, 6.14, 22.31], [0.02, 6.07, 24.36], [-4.3, 3.11, 24.37], [-2.23, 3.01, 26.91], [1.96, 6.11, 26.83], [-0.11, 5.95, 28.82], [-4.39, 3.25, 28.88], [-6.4, 8.28, 50.42], [-4.46, 11.03, 50.43], [-6.38, 5.74, 50.22], [-4.51, 9.01, 50.07], [-2.44, 9.33, 49.85], [-4.12, 6.95, 49.85], [3.23, 5.88, 48.45], [1.02, 2.75, 48.44], [-1.26, 8.9, 48.26], [-3.32, 5.98, 48.26], [-7.41, 6.45, 48.38], [1.16, 5.0, 48.31], [-1.52, 6.9, 48.35], [-4.76, 4.58, 48.66], [-5.06, 9.4, 48.25], [-1.29, 2.12, 48.33], [-2.4, 9.45, 46.75], [0.18, 8.41, 46.84], [-2.38, 4.79, 46.84], [-4.22, 6.87, 46.75], [-0.0, 5.82, 46.55], [-6.67, 5.92, 46.32], [-4.42, 8.94, 46.35], [-2.15, 2.73, 46.53], [-6.35, 8.39, 46.05], [-0.22, 3.26, 46.05], [2.34, 6.88, 46.04], [-4.54, 10.95, 46.05], [-3.29, 5.84, 44.51], [-1.11, 8.91, 44.51], [1.06, 2.77, 44.51], [3.23, 5.84, 44.51], [-1.1, 6.6, 44.51], [-5.47, 5.08, 44.51], [-8.01, 6.87, 44.51], [1.44, 4.8, 44.51], [-2.89, 3.26, 44.51], [-3.68, 8.41, 44.51], [-0.22, 3.26, 42.94], [-6.35, 8.42, 42.94], [-4.57, 10.95, 42.94], [2.34, 6.87, 42.94], [-6.54, 5.84, 42.6], [-0.03, 5.84, 42.6], [-2.2, 2.77, 42.6], [-4.37, 8.91, 42.6], [0.16, 8.41, 42.26], [-2.39, 9.41, 42.26], [-4.18, 6.88, 42.26], [-2.4, 4.8, 42.26], [3.23, 5.84, 40.69], [1.06, 2.76, 40.69], [-1.11, 8.91, 40.69], [-3.29, 5.84, 40.69], [-7.62, 6.6, 40.69], [1.05, 5.08, 40.69], [-1.49, 6.87, 40.68], [-5.08, 4.8, 40.69], [-5.07, 9.4, 40.69], [-1.5, 2.27, 40.69], [-2.39, 9.41, 39.12], [0.16, 8.42, 39.12], [-2.39, 4.8, 39.12], [-4.18, 6.87, 39.11], [-0.03, 5.84, 38.77], [-6.54, 5.84, 38.77], [-4.37, 8.91, 38.77], [-2.2, 2.76, 38.77], [-6.35, 8.41, 38.43], [-0.21, 3.26, 38.43], [2.34, 6.88, 38.43], [-4.57, 10.95, 38.43], [-3.23, 5.78, 36.88], [-1.03, 8.88, 36.86], [1.03, 2.8, 36.87], [3.19, 5.85, 36.88], [-1.07, 6.57, 36.82], [-5.44, 5.07, 36.87], [-8.02, 6.88, 36.87], [1.45, 4.79, 36.89], [-2.87, 3.25, 36.84], [-3.67, 8.4, 36.85], [-0.23, 3.27, 35.33], [-6.35, 8.41, 35.33], [-4.57, 10.95, 35.32], [2.32, 6.87, 35.32], [-6.66, 5.94, 35.09], [-0.01, 5.8, 34.78], [-2.14, 2.72, 34.8], [-4.42, 8.95, 35.01], [0.18, 8.41, 34.56], [-2.38, 9.46, 34.63], [-4.22, 6.87, 34.58], [-2.36, 4.79, 34.52], [3.24, 5.83, 33.04], [1.03, 2.72, 32.84], [-1.25, 8.91, 33.14], [-3.28, 5.97, 33.12], [-7.42, 6.42, 33.01], [1.13, 4.99, 33.0], [-1.5, 6.91, 32.99], [-4.72, 4.57, 32.73], [-5.07, 9.39, 33.08], [-1.3, 2.1, 33.04], [-2.52, 9.41, 31.64], [-4.04, 6.92, 31.47], [-6.27, 5.68, 31.21], [-4.51, 8.96, 31.21], [-6.37, 8.12, 30.99], [-4.61, 11.11, 30.93]], "largest_force_eV_per_A": 0.011}, "notes_on_the_results": {"warnings": ["Spin–orbit coupling may close or invert PbSe's gap, so its edges may be out by a few tenths of an eV.", "La₂Hf₂O₇'s bare levels, and so the dipole, are those of its partly filled plane, and may be far from a real surface's. So may the line-up, where the crystals hardly bond.", "The comparison with measurements had no search of the whole zone, and took every spin–orbit shift from r²SCAN, so it doesn't test how the edges of PbSe are found here."]}, "run_times": ["structure search with the learned potential PET-MAD and D3 (176 atoms): 430 s on 16 vCPUs (AMD EPYC).", "r²SCAN+rVV10 potentials and edges of a bulk crystal in our DFT code, 2 runs (2 to 22 atoms): 4 to 9 s each on 16 vCPUs (AMD EPYC).", "HSE06 band edges of a bulk crystal in our DFT code (2 atoms): 6 s on 16 vCPUs (AMD EPYC).", "HSE06 band edges of a bulk crystal in our DFT code (22 atoms): 20 s on 60 vCPUs (AMD EPYC).", "r²SCAN+rVV10 relaxation of a slab in our DFT code, 3 runs (66 to 176 atoms): 56 to 686 s each on 16 vCPUs (AMD EPYC).", "r²SCAN+rVV10 single point of a slab in our DFT code, 3 runs (66 to 176 atoms): 43 to 266 s each on 16 vCPUs (AMD EPYC, Intel Xeon).", "HSE06 band edges of PbSe, at listed points and over the zone, in our DFT code (2 atoms): 9 s on 16 vCPUs (Intel Xeon).", "HSE06 band edges of PbSe over the zone, without and with spin–orbit coupling, each started from r²SCAN, in our DFT code (2 atoms): 41 s on 16 vCPUs (Intel Xeon).", "HSE06 band edges of La₂Hf₂O₇, at listed points and over the zone, in our DFT code (22 atoms): 41 s on 16 vCPUs (AMD EPYC)."]}